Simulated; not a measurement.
{"property": "local vibrational modes of a defect", "host": "4H-SiC", "formula": "SiC", "defect": "F on a site of C paired with a vacancy of Si", "symbol": "F_C–v_Si", "charge": "0", "space_group_of_the_host": "P6_3mc", "series": ["Local modes of F on a site of C paired with another defect, in 4H-SiC", "Local modes of F_C–v_Si in 4H-SiC, by charge", "Local modes of F_C–v_Si(0) across hosts"], "method": "Every value is calculated by DFT, and not measured, in the plane-wave PAW program VASP 6.6.1, and is in the meta-GGA r²SCAN unless it's under another method's name. The cell has 96 sites, on the lattice of r²SCAN in our DFT code, with one mean-value k-point, a cutoff of 500 eV and the PAW files C_GW_new, F_GW_new and Si. Each run began with a rough one in PBEsol. The form and spin that it starts from were the lowest at this charge in HSE06, in a search of many sites, shapes and spins in our DFT code, on an earlier build, in which this charge is stable for some Fermi levels. That leaves out states whose carrier spreads into the host's bands. Such a search misses a lower form in about 4% of cases. r²SCAN relaxed that start, and moved the light atom (F#1) by ±0.02 Å along three axes. The other force constants began as the perfect supercell's in r²SCAN, with guessed springs for new bonds. Those that a local mode needs were then calculated, by further moves along it, until at least 95% of it lay along calculated moves. That analysis is by our own code. To compare methods, the screened hybrid HSE06 and the GGAs PBEsol and RPBE were each set to relax the defect in that cell, and to move one light atom there along its stiffest axis. All keep that one lattice. Each method's own would change its values. There is no dispersion term, spin–orbit coupling, temperature or zero-point expansion of the lattice.", "lab_check": "For modes of heavier atoms, r²SCAN passed a check against 45 measured lines in semiconductors, with none in an oxide. It found no mode for one. Its harmonic values of the rest were 2.0% off on average and 9% at worst, and its changes between defects in one host were 8% off, with the right sign in 269 of the 270 that were over 3%. HSE06 was about 2% off, and PBEsol and RPBE 3 to 4% too low. Over both H and heavier atoms, 45 isotope shifts were 4.6% off. Most of the measured lines were read in abstracts, reviews and tables, and no mode in a gap of the host's bands was among them.", "known_error": "In 95 defects in oxides, nitrides and other crystals with wide gaps, a cell of about twice this size changed local modes by 0.5% on average and 2.6% at most, but for one that relaxed otherwise. A 2×2×2 k-mesh changed those of about 120 defects by 0.2% on average and 3% at most. Harder PAW files at 950 eV changed 115 defects' modes by 0.5% on average and 7% at most. Moving every atom changed three defects' by at most 0.2%. A mode near a band's edge can count as local in one cell and not in another, and one can be missed if it's weakly localised, above all in a gap, or if it lies mostly on a displaced neighbour. Under 1,000 cm⁻¹ HSE06's values, which come from its forces, are now and then rough. ", "definitions": "A local mode here lies outside the perfect crystal's phonon bands (over 1% above their top, or in a gap and 2.5% clear of them), and has at least 30% of its kinetic energy on the light atoms and their neighbours. The defect's other atoms may have modes of their own, which are given apart, and only where they were calculated and lie over 2% above the bands. The point group is that of the atoms within about 3 Å of the defect, to 0.05 Å. Modes that it makes degenerate are given as one, at their mean, since the cell's shape and its k-points can split them, and can lower the point group too. Wavenumbers are harmonic unless they're called anharmonic, and are for each element's commonest isotope. Whether a mode shows in infrared absorption or Raman scattering isn't calculated. A light atom's force constants and own wavenumbers are with every other atom held, along its three principal axes, and aren't lines of a spectrum. Its quartiles are those of the wavenumbers among which its kinetic energy along that axis is shared once all atoms move. Inside the host's bands these are rough, since they rest mostly on the perfect crystal's force constants, and are no sharp lines. A small v is a vacancy.", "notes": ["RPBE has no values, as by our test it relaxed to another structure, or put the unpaired electrons elsewhere."], "structure_in_r²SCAN": {"shape": "One F lies on a 4-fold site of C, with 3 Si at 1.90 to 2.35 Å. A 4-fold site of Si is empty, 2.12 Å from the F.", "point_group": "C1, but within 0.15 Å of Cs", "atoms_Å": {"F#1": "0.000 0.000 0.000", "Si#2": "-0.222 1.792 0.598", "Si#3": "1.452 -1.111 0.599", "Si#4": "-0.247 -0.148 -2.337", "C#5": "-3.468 -0.062 -0.167"}, "largest_force_left_eV/Å": 0.009}, "electrons_in_r²SCAN": {"net_spin_μB": 1, "moments_in_the_atoms'_spheres_μB": {"C#5": 0.38}, "least_gap_within_one_spin_at_the_k_point_eV": 0.41, "energies_of_other_net_spins_above_it_unrelaxed_eV": {"3 μB": 0.96}}, "top_of_the_host's_phonon_bands_in_r²SCAN": "956 cm⁻¹, from the force constants of a perfect cell of 160 sites. Those lack the long-range field of the longest longitudinal optical waves, which may lie higher, or in a gap. Without that field a gap among the optical bands can also close, and a mode in it then isn't listed.", "local_modes": "In r²SCAN none was found about F#1, whose motion is shared among the host's own modes, or only weakly localised.", "light_atoms_in_r²SCAN": [{"atom": "F#1", "neighbours_Å": {"Si#2": 1.902, "Si#3": 1.924, "Si#4": 2.354}, "principal_axes": [{"axis": "-0.81 -0.58 -0.10", "force_constant_eV/Å²": 6.24, "own_wavenumber_cm⁻¹": 299, "quartiles_cm⁻¹": [230, 260, 340]}, {"axis": "-0.26 0.20 0.94", "force_constant_eV/Å²": 3.8, "own_wavenumber_cm⁻¹": 233, "quartiles_cm⁻¹": [180, 180, 240]}, {"axis": "-0.52 0.79 -0.31", "force_constant_eV/Å²": 3.65, "own_wavenumber_cm⁻¹": 229, "quartiles_cm⁻¹": [170, 170, 200]}]}], "own_wavenumber_of_F#1_along_its_stiffest_axis": {"by_method_cm⁻¹": {"r²SCAN": 299, "HSE06": 303, "PBEsol": 278}, "methods'_range_as_%_of_their_mean": 8.4}, "bonds_by_method_Å": {"mean from F#1 to Si#2 and Si#3": {"r²SCAN": 1.913, "HSE06": 1.913, "PBEsol": 1.944}}, "host_crystal": {"primitive_cell_Å": ["3.0779 0.0000 0.0000", "-1.5390 2.6655 0.0000", "0.0000 0.0000 10.0772"], "supercell_matrices": {"96 sites": [[4, 2, 0], [-2, 2, 0], [1, 2, 1]]}}, "run_times": ["r²SCAN relaxation, force constants and local modes, in VASP, in the small cell (95 atoms): 799 s on 16 vCPUs (AMD EPYC).", "HSE06 relaxation and displacements, in VASP, in the small cell (95 atoms): 1,528 s on 32 vCPUs (Intel Xeon).", "PBEsol relaxation and displacements, in VASP, in the small cell (95 atoms): 610 s on 16 vCPUs (AMD EPYC).", "RPBE relaxation and displacements, in VASP, in the small cell (95 atoms): 953 s on 16 vCPUs (AMD EPYC).", "r²SCAN single point at another spin, in VASP, in the small cell (95 atoms): 130 s on 16 vCPUs (AMD EPYC)."]}